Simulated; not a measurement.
{"formula": "BaThI6", "space_group": "Cc", "property": "Bader charges", "method": {"name": "r²SCAN+rVV10, with Bader's analysis of the density", "program": "our DFT code", "known_error": "In our tests on over 100 crystals, our DFT code's and VASP's mean charges of an element differed by 0.01 e in the median, and by about 0.3 e at most, in perchlorates, where our DFT code's match a calculation with all the electrons."}, "notes": ["Sites are numbered by element in the order of the structure's list, and are given only where an element's atoms differ by 0.05 e or more.", "A Bader charge is not an oxidation state: in a salt it's usually smaller, and in an alloy it also counts how the atoms share the space.", "Our own script averages the atoms' charges, and gives any maximum of the density on a bond between two like atoms of a non-metal or metalloid to those atoms.", "The values leave out spin–orbit coupling.", "The remaining notes are on the crystal's structure and ground state.", "The gap of a halide in r²SCAN+rVV10 is typically 25 to 35% too narrow, by our tests.", "With spin–orbit coupling a gap in r²SCAN+rVV10 is usually too narrow, so it needn't be nearer the real one than the gap without."], "caution": "The crystal's structure or ground state is in some doubt; see the notes after the results.", "structure": {"cell": {"a": 8.265, "b": 14.011, "c": 13.59, "beta": 101.96}, "sites": [["Ba", "4a", 0, 0.0819, 0], ["Th", "4a", 0.0235, 0.4174, 0.0707], ["I", "4a", 0.0798, 0.4138, 0.4362], ["I", "4a", 0.1756, 0.2875, 0.9293], ["I", "4a", 0.1837, 0.1174, 0.4329], ["I", "4a", 0.3781, 0.441, 0.2023], ["I", "4a", 0.3631, 0.0671, 0.1819], ["I", "4a", 0.4362, 0.256, 0.6843]], "relaxed_in": "r²SCAN+rVV10", "starting_structure": "a guess, made by putting other elements into another crystal's structure, and relaxing or resizing it with learned potentials"}, "values": {"mean_charges_e": {"Ba": 1.52, "Th": 2.25, "I": -0.63}, "charges_of_unlike_sites_e": {"I1": -0.63, "I2": -0.63, "I3": -0.62, "I4": -0.66, "I5": -0.61, "I6": -0.61}, "mean_basin_volumes_Å3": {"Ba": 30.1, "Th": 23.0, "I": 53.0}}, "ground_state": {"method": "r²SCAN+rVV10", "program": "our DFT code", "energy_above_hull_meV_per_atom": 52, "magnetic_order": "none"}, "notes_on_the_results": {"notes": ["The basins leave out 4% of the cell, where the density is under 0.001 electrons per bohr³.", "The remaining notes are on the crystal's structure and ground state.", "The crystal's relaxation moved far from the starting structure.", "The crystal's strongest bonds, judged by their lengths, formed layers before its relaxation, and now form a three-dimensional network."]}, "run_times": {"this_property": ["Our DFT code, r²SCAN+rVV10 single point with Bader charges (16 atoms, 63 k-points): 40 s on 16 vCPUs (Intel Xeon)."]}}